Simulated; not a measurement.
{"formula": "BaLa2Te4", "space_group": "Pnma", "property": "orbital make-up of the electronic states", "method": {"name": "r²SCAN+rVV10, with Löwdin's projections of the states", "program": "our DFT code", "known_error": "In our tests on 61 crystals, our DFT code and VASP agreed within 0.05 eV on a centre and 1 point on a share nine times in ten, but another choice of orbitals often changes a share by 10 to 60% of itself, and typically moves a centre by 0.1 eV, or by 0.3 for an early metal's d and 0.7 for a metal's p."}, "notes": ["Our DFT code projects the states on free atoms' orbitals, made orthogonal by Löwdin's method, and our own script averages over energy, so counts and shares are approximate.", "A shell's centre is the mean energy of the middle 80% of its filled states, over all its element's atoms, and its marks are the means around their 10% and 90% points. Its count includes its share of the bonds, so a formally empty shell has one too.", "Energies are from the valence-band top, and states are counted down to −12 eV, or −17 for Ba 5p, La 5d, Te 5s and Te 5p. A shell may have gaps between its marks, so its centre is a mean and needn't be a level. Weight in a distant band can pull a mark far out, and the centre too.", "The shares of the highest filled and the lowest empty state are means over any states that are degenerate with them. Those within 0.3 eV can differ, since a flatter band nearby can outweigh that state.", "The rest of the states lies in shells that aren't named, such as most elements' outer s, or in no orbital, as between the atoms. Most metals' empty p shells aren't projected on, so their neighbours' counts and shares take in part of that weight.", "The empty d shell of Ba is projected on for the shares, and not for the counts.", "The d shells of Ba and La are wide enough to take in part of the neighbours' states, so their weight in the filled states can be too high.", "The f shell of La is empty in the free atom, so its count is mixed in from other states, and its weight in the filled states depends much on the projection.", "r²SCAN puts the empty f levels of La too low, so their share of the lowest empty states can be too high.", "These states are calculated without spin–orbit coupling, which would split Ba 5p and Te 5p.", "The remaining notes are on the crystal's structure and ground state.", "Without spin–orbit coupling, a narrow gap in r²SCAN+rVV10 of a compound of Sb, Te, Hg or Tl can be too wide as well as too narrow.", "With spin–orbit coupling a gap in r²SCAN+rVV10 is usually too narrow, so it needn't be nearer the real one than the gap without."], "caution": "The crystal's structure or ground state is in some doubt; see the notes after the results.", "structure": {"cell": {"a": 13.235, "b": 4.724, "c": 16.796}, "sites": [["Ba", "4c", 0.2355, 0.25, 0.1588], ["La", "4c", 0.3923, 0.25, 0.4013], ["La", "4c", 0.4392, 0.25, 0.894], ["Te", "4c", 0.1558, 0.25, 0.5103], ["Te", "4c", 0.2274, 0.25, 0.8101], ["Te", "4c", 0.4394, 0.25, 0.5879], ["Te", "4c", 0.495, 0.25, 0.2188]], "relaxed_in": "r²SCAN+rVV10", "starting_structure": "a guess, made by putting other elements into another crystal's structure, and relaxing or resizing it with learned potentials"}, "values": {"filled_shells": {"Ba 5p": {"electrons_per_atom": 6.0, "centre_eV": -13.18, "lower_mark_eV": -13.3, "upper_mark_eV": -12.8}, "La 5d": {"electrons_per_atom": 1.9, "centre_eV": null, "lower_mark_eV": null, "upper_mark_eV": -0.9}, "La 4f": {"electrons_per_atom": 0.2, "centre_eV": -1.14, "lower_mark_eV": -3.4, "upper_mark_eV": -0.4}, "Te 5s": {"electrons_per_atom": 1.7, "centre_eV": -10.11, "lower_mark_eV": -10.6, "upper_mark_eV": -9.8}, "Te 5p": {"electrons_per_atom": 4.8, "centre_eV": -1.77, "lower_mark_eV": -2.9, "upper_mark_eV": -0.7}}, "shares_within_0.3_eV_of_the_valence_band_top_percent": {"Te 5p": 83, "La 4f": 6, "La 5d": 6, "Ba 5d": 2, "Te 5s": 1, "the rest": 2}, "shares_within_0.3_eV_of_the_conduction_band_bottom_percent": {"La 5d": 55, "Ba 5d": 28, "Te 5p": 5, "La 4f": 5, "the rest": 6}, "shares_of_the_highest_filled_state_percent": {"Te 5p": 85, "La 4f": 9, "La 5d": 3, "Ba 5d": 1, "the rest": 2}, "shares_of_the_lowest_empty_state_percent": {"La 5d": 55, "Ba 5d": 32, "Te 5p": 3, "La 4f": 2, "Te 5s": 1, "the rest": 7}}, "ground_state": {"method": "r²SCAN+rVV10", "program": "our DFT code", "energy_above_hull_meV_per_atom": 17, "magnetic_order": "none"}, "notes_on_the_results": {"notes": ["Part of La 5d lies far down, among the s bands, which pull its lower mark down to −8.7 eV, and can pull its centre too, which comes out at −2.52 eV, so neither is given as a value.", "The highest energy at which Ba 5p holds most of the states is −13.05 eV, and the next band begins 2.15 eV above that.", "The remaining notes are on the crystal's structure and ground state.", "The crystal lies 17 meV per atom above another structure of this formula, one built by analogy in space group I-42d.", "The ground state's band edges weren't searched for again with spin–orbit coupling, so its gap with that may be too wide."]}, "run_times": {"this_property": ["Our DFT code, r²SCAN+rVV10 single point with density of states, 2 runs (28 atoms, 54 k-points, 240-point k-mesh for the density of states): 3.7 to 3.8 min each on 16 vCPUs (AMD EPYC).", "Of these, the runs added for the analysis of the shells (methods run: r²SCAN+rVV10) used 59 vCPU-minutes.", "Of these, the runs added for the analysis of the band edges (methods run: r²SCAN+rVV10) used 60 vCPU-minutes.", "A calculation may also rest on runs that weren't added for it."]}}